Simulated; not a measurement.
{"title": "Ir dissolved in V₂AlC", "series": ["Guests in V₂AlC, between the sites", "Guests in V₂AlC, on the Al site", "Guests in V₂AlC, on the C site", "Guests in V₂AlC, on the V site", "Ir in conducting carbides, between the sites", "Ir in conducting carbides, on a metal's site", "Ir in conducting carbides, on a non-metal's site"], "method": "Plane-wave PAW DFT in our DFT code, in a neutral periodic cell of the ideal crystal, of fixed size, at 0 K, with no zero-point energy or spin–orbit coupling. The learned potential PET-OMat-S 1.0 proposed starting structures, and gives none of the values. r²SCAN relaxed them with quicker settings: a 2×2×2 k-mesh, a smearing of 0.2 eV, coarser grids, larger cores for a host's late metals, and plane waves that fade out around 390 eV. r²SCAN's energies are single points at those structures, on a 6×6×5 mesh (interpolated from a coarser one) with that cutoff at 570 eV and a search for lower electronic and magnetic states, and are extrapolated from a smearing of 0.1 eV to none. PBEsol, RPBE and optB86b-vdW gave single points on the coarse mesh, with spin only where r²SCAN has moments and with those structures stretched to each one's own lattice, and take r²SCAN's correction for the mesh.", "definitions": "A solution energy is that of putting one guest atom in the crystal, and is positive where that costs energy. The guest comes from face-centred cubic Ir. A removed host atom joins its own pure element (body-centred cubic V; face-centred cubic Al; diamond), so energies for different sites aren't for one equilibrium. A relaxation volume is by how much the defect would swell the crystal at a fixed shape (which the bulk modulus also assumes), from the cell's pressure. The strain energy is roughly what that swelling would take off the solution energy, and hasn't been taken off.", "known_errors": "These solution energies haven't been checked against measurements. In tests, a final mesh 1.6 times as dense moved 9 solution energies by 0.03 eV on average (0.9% of their size, and 0.06 eV at most). Cells of twice the size moved 15 solution energies by 0.05 eV on average (1.4% of their size, and 0.19 eV at most). VASP in our DFT code's place moved 9 solution energies by 0.01 eV on average (0.3% of their size, and 0.03 eV at most).", "host": {"name": "V₂AlC", "structure": "layered MAX phase", "space_group": "P6_3/mmc (194)", "r²SCAN lattice constants, Å": [2.886, 2.886, 13.119], "r²SCAN bulk modulus, GPa": 185, "supercell": "128 sites, at least 11.54 Å from their images", "formation energy, eV per atom": {"r²SCAN": -0.62, "PBEsol": -0.58, "RPBE": -0.56, "optB86b-vdW": -0.57}}, "sites": {"on the V site": {"solution energy, eV": {"against pure V": {"r²SCAN": 1.42, "PBEsol": 1.46, "RPBE": 1.37, "optB86b-vdW": 1.41}}, "agreement": "r²SCAN, PBEsol, RPBE and optB86b-vdW put it from 1.37 to 1.46 eV, a spread of 6% of r²SCAN's value.", "in r²SCAN": {"guest's nearest atoms' distances, Å": {"C": [2.15, 2.15, 2.16], "Al": [2.59, 2.59, 2.59]}, "guest's moment, μB": 0.0, "relaxation volume, Å³": 2.0, "those distances in the perfect crystal, Å": {"C": [2.01, 2.01, 2.01]}, "guest's distance from the site, Å": 0.19, "largest move of a host atom, Å": 0.04, "strain energy of the fixed cell, eV": 0.0, "atoms around the guest (x y z from it, Å)": "C -1.48 0.85 -1.32; C 0.00 -1.71 -1.32; C 1.48 0.85 -1.32; Al 0.00 1.67 1.98; Al -1.44 -0.83 1.98; Al 1.44 -0.84 1.98; V 1.44 2.50 -0.20; V 2.88 0.00 -0.20; V -1.45 2.50 -0.20; V 1.44 -2.50 -0.20; V -2.89 0.00 -0.20; V -1.44 -2.50 -0.20; V 1.43 -0.83 -2.42; V 0.00 1.65 -2.42; V -1.43 -0.83 -2.42"}}, "on the Al site": {"solution energy, eV": {"against pure Al": {"r²SCAN": 0.03, "PBEsol": 0.05, "RPBE": -0.05, "optB86b-vdW": 0.02}}, "agreement": "r²SCAN, PBEsol, RPBE and optB86b-vdW put it from -0.05 to 0.05 eV, and differ on its sign.", "in r²SCAN": {"guest's nearest atoms' distances, Å": {"V": [2.74, 2.74, 2.74, 2.74, 2.75, 2.75], "Al": [2.78, 2.78, 2.78, 2.79, 2.79, 2.79]}, "guest's moment, μB": 0.0, "relaxation volume, Å³": 0.9, "those distances in the perfect crystal, Å": {"V": [2.72, 2.72, 2.72, 2.72, 2.72, 2.72], "Al": [2.89, 2.89, 2.89, 2.89, 2.89, 2.89]}, "guest's distance from the site, Å": 0.01, "largest move of a host atom, Å": 0.11, "strain energy of the fixed cell, eV": 0.0, "atoms around the guest (x y z from it, Å)": "V 1.42 0.82 2.19; V 1.42 0.82 -2.20; V -0.01 -1.65 2.19; V -0.01 -1.65 -2.19; V -1.43 0.82 2.19; V -1.43 0.82 -2.19; Al 2.78 -0.01 0.00; Al 1.37 2.42 0.00; Al 1.40 -2.41 0.00; Al -1.41 -2.40 0.00; Al -2.79 -0.01 0.00; Al -1.39 2.42 0.00"}}, "on the C site": {"solution energy, eV": {"against pure C": {"r²SCAN": 5.43, "PBEsol": 5.54, "RPBE": 5.04, "optB86b-vdW": 5.33}}, "agreement": "r²SCAN, PBEsol, RPBE and optB86b-vdW put it from 5.04 to 5.54 eV, a spread of 9% of r²SCAN's value.", "in r²SCAN": {"guest's nearest atoms' distances, Å": {"V": [2.22, 2.22, 2.23, 2.8, 2.8, 2.8], "Al": [2.68, 2.68, 2.69]}, "guest's moment, μB": 0.0, "relaxation volume, Å³": 21.4, "those distances in the perfect crystal, Å": {"V": [2.01, 2.01, 2.01, 2.01, 2.01, 2.01]}, "guest's distance from the site, Å": 1.17, "largest move of a host atom, Å": 0.57, "strain energy of the fixed cell, eV": 0.17, "atoms around the guest (x y z from it, Å)": "V -1.92 -1.11 0.06; V 1.93 -1.11 0.06; V 0.01 2.22 0.06; Al 0.01 -1.65 2.11; Al -1.43 0.83 2.11; Al 1.44 0.83 2.11; V 0.01 -1.64 -2.27; V -1.42 0.82 -2.27; V 1.42 0.82 -2.26; C -1.45 -2.54 -1.21; C -2.93 0.01 -1.21; C 1.46 -2.54 -1.21; C -1.47 2.54 -1.21; C 1.48 2.54 -1.21; C 2.94 0.01 -1.21; V 0.01 -3.32 -0.08; V -2.88 1.67 -0.08; V 2.89 1.67 -0.08"}}, "added, as an interstitial": {"solution energy, eV": {"r²SCAN": 2.32, "PBEsol": 2.48, "RPBE": 2.17, "optB86b-vdW": 2.25}, "agreement": "r²SCAN, PBEsol, RPBE and optB86b-vdW put it from 2.17 to 2.48 eV, a spread of 13% of r²SCAN's value.", "in r²SCAN": {"form": "The guest lies off the sites, 0.95 Å from the nearest. Empty or shared site: Al (1.0 Å from the guest). An atom of Al lies off the sites, 2.25 Å from the guest.", "guest's nearest atoms' distances, Å": {"Al": [2.25, 2.32, 2.49, 2.59], "V": [2.48, 2.48, 2.84, 2.84]}, "guest's moment, μB": 0.0, "relaxation volume, Å³": 17.8, "atoms around the guest (x y z from it, Å)": "Al 1.57 -1.60 0.00; Al -1.29 1.92 0.00; V -1.14 -0.02 -2.21; V -1.14 -0.02 2.21; Al 1.87 1.65 0.00; Al -2.44 -0.87 0.00; V 1.82 -0.05 2.18; V 1.82 -0.05 -2.18; V 0.33 2.41 -2.14; V 0.33 2.41 2.14; V 0.34 -2.56 2.13; V 0.34 -2.57 -2.13; C 0.34 0.77 -3.29; C 0.34 0.77 3.29", "strain energy of the fixed cell, eV": 0.12}}}, "run_times": ["r²SCAN relaxation of the perfect supercell, in our DFT code (128 atoms): 65 s on 16 vCPUs (AMD EPYC).", "r²SCAN single points at the full cutoff, on the fine mesh with a search for lower electronic states, and on the coarse mesh, in our DFT code, 10 runs (128 to 129 atoms): 44 to 109 s each on one H100.", "single points in PBEsol, RPBE, optB86b-vdW, in our DFT code, 5 runs (128 to 129 atoms): 12 to 75 s each on one H100.", "relaxations of a reference crystal or molecule in each functional, in our DFT code, 10 runs (1 to 8 atoms): 5 to 66 s each on 8 vCPUs (AMD EPYC, AMD EPYC 9755).", "a search for single sites' forms with the learned potential PET-OMat-S 1.0, which only proposes structures, 3 runs (128 atoms): 63 to 103 s each on 4 vCPUs (Intel Xeon).", "r²SCAN relaxations of one site, in our DFT code, 3 runs (128 atoms): 311 to 437 s each on 8 vCPUs (AMD EPYC 9755).", "a search for forms and paths with the learned potential PET-OMat-S 1.0, which only proposes structures (129 atoms): 1,589 s on 8 vCPUs (AMD EPYC).", "a stretch of the search for the lowest path, which is many r²SCAN relaxations and elastic bands, in our DFT code (129 atoms): 835 s on one H100."]}